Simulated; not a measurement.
{"material": "F-43m AlP(110) on P-4m2 CdZnTe₂(100) [zincblende (110)]", "family": "junctions of semiconductors and insulators", "design": {"substrate": "CdZnTe2", "film": "AlP", "fit": 1}, "method": "One abrupt interface between two stoichiometric slabs in vacuum, at 0 K, with the film strained to the substrate. Indices are on the axes of each space group's standard setting. Each crystal was relaxed beforehand in r²SCAN+rVV10 in VASP. The learned potential PET-MAD ranked its faces and endings, and with D3 chose the arrangement, and but for magnetic metals and some other magnets set the film's thinning and inner displacements and each slab's far face, which DFT holds as they are. r²SCAN+rVV10 in our DFT code (PAW, 480 eV, dipole correction) relaxed up to 6 Å on each side of the interface, and the same atoms of each slab alone, for up to three pairs of endings. The values are those of the pair with the highest work of separation less the cost of its two cuts, which is the potential's less what the bare slabs gain in DFT. Band edges are those of the unstrained bulk crystals in HSE06, plus any spin–orbit shift from r²SCAN in VASP, lined up by the atoms' potentials in each slab's middle, and followed to the interface along any field there.", "check_against_measurements": {"summary": "The valence offsets were compared with published measurements on 103 pairs, whatever face was measured, and the conduction offsets on 40, many of them derived from measured gaps. They were 0.91 and 0.93 eV off (root mean square). Half of the valence offsets were within 0.38 eV, but 19 missed by over 1 eV, and the worst by 3.9 eV. Sorted afterwards, those with a face that is said to be made neutral by a partly filled plane, or with a warning of a field, did no better than predicting no change, and those with a gap of over 6 eV were about 1.2 eV off. The work and the dipole are unchecked. About a fifth of the library was added after this comparison: most of its magnets, ordered alloys and semimetals, every crystal of over 24 atoms, and those with Pr, Nd or a noble gas.", "properties": {"valence offset": {"bar": "missed, with a mean error in a change of 0.92 eV, against a bar of 0.35 and 1.76 for predicting no change", "least_change_taken_as_resolved": "0.95 eV"}, "conduction offset": {"bar": "missed, with a mean error in a change of 0.70 eV, against a bar of 0.35 and 1.42 for predicting no change", "least_change_taken_as_resolved": "0.95 eV"}}}, "known_limit": "Our DFT code often warns that a k-mesh, which is shifted off Γ, lacks the crystal's symmetry. For 107 bulk crystals with that warning, the HSE06 gaps were within 0.1 eV of VASP's. Its effect on the slabs is untested.", "warnings": ["Under this face, CdZnTe₂'s ordered cell has planes with unlike shares of Cd and Zn, where a random alloy's are alike. So its bare levels and the values belong to this ordering and ending, and needn't be the alloy's.", "CdZnTe₂ is a small ordered cell, which stands for a crystal whose mixed atoms are usually disordered. Its gap and band edges may differ from a random one's by a few tenths of an eV.", "Nothing tests how far the two crystals would react in time, or whether this interface could be grown. Other faces, endings or oxygen contents can give very different values."], "substrate": {"formula": "CdZnTe2", "space_group": "P-4m2", "lattice_lengths_A": [4.431, 4.431, 6.381], "face": "(100)", "cells_in_the_ending": 1, "outer_planes_before_relaxing": "CdTe, ZnTe at 2.2 Å", "on_the_relaxed_bare_face": "each element's outermost atom lies at a depth of 0.0 Å for Te, 0.7 Å for Cd and 2.3 Å for Zn", "hse06_gap_eV": 1.53, "r2scan_rvv10_gap_without_spin_orbit_coupling_eV": 1.36, "spin_orbit_coupling_included": true, "bare_ionisation_energy_eV": 5.32, "bare_electron_affinity_eV": 3.79}, "film": {"formula": "AlP", "space_group": "F-43m", "lattice_lengths_A": [5.464, 5.464, 5.464], "face": "(110)", "cells_in_the_ending": 1, "outer_planes_before_relaxing": "AlP, AlP at 1.9 Å", "on_the_relaxed_bare_face": "each element's outermost atom lies at a depth of 0.0 Å for P and 0.6 Å for Al", "note": "The lattice lengths are the unstrained crystal's, and the bare levels the strained film's.", "hse06_gap_eV": 2.27, "r2scan_rvv10_gap_without_spin_orbit_coupling_eV": 1.86, "spin_orbit_coupling_included": false, "bare_ionisation_energy_eV": 6.3, "bare_electron_affinity_eV": 4.03}, "fit": "4 cells of AlP(110) on 3 of CdZnTe₂(100), with [1-10] along [011], in 84.8 Å² and 140 atoms; the film is strained by +1.1% and −0.7% in the plane and +0.0% along its normal", "values": {"valence_offset_eV": -0.79, "conduction_offset_eV": -0.06, "work_of_separation_J_per_m2": 0.5, "shortest_distance_across_A": 2.5, "interface_dipole_eV": 0.19, "alignment": "between types I and II, as the two conduction edges are nearly level"}, "standard_errors": {"work_of_separation_J_per_m2": 0.01, "valence_offset_eV": 0.04, "conduction_offset_eV": 0.04, "interface_dipole_eV": 0.1, "shortest_distance_across_A": 0.07}, "definitions": {"valence_offset_eV": "The film's valence edge less the substrate's.", "conduction_offset_eV": "The film's conduction edge less the substrate's.", "work_of_separation_J_per_m2": "The energy to part the interface into two relaxed slabs, with the film still strained.", "shortest_distance_across_A": "The shortest distance between an atom of the substrate and one of the film.", "interface_dipole_eV": "How far joining raises the film's levels against the substrate's, from where a common vacuum level puts them.", "standard_errors": "Rough allowances for tied endings, a field in a slab, charge in r²SCAN's bands or a semimetal's gap on the k-mesh. They aren't statistical, and leave out the method's own error."}, "search": ["the learned potential PET-MAD, with D3's dispersion, relaxed 32 placings of 2 pairs of endings, and has a work of separation of 0.49 J/m² for this one", "CdZnTe₂ ends, before relaxing and in one cell of its face, in CdTe, ZnTe at 2.2 Å", "AlP ends, before relaxing and in one cell of its face, in AlP, AlP at 1.9 Å", "CdZnTe₂'s indices are on its ordered cell's axes, and its (100) is the (110) face of its parent zincblende"], "other_endings": ["in the same DFT with CdZnTe₂ ending in ZnTe, CdTe at 2.2 Å, which ranks 0.03 J/m² behind: valence offset −0.88 eV, conduction offset −0.15 eV, dipole −0.01 eV and work of separation 0.48 J/m², with a bare ionisation energy of 5.42 eV for CdZnTe₂ and P–Zn nearest across (its joined cell's furthest atom, of Zn, moved 0.91 Å)", "another pair of endings ties with the first, in this ranking or in the potential's alone, so its values could have come first"], "bonding": "shortest distance across 2.50 Å (P–Cd, the film's atom first); contacts within 1.17 times their covalent radii and 0.7 Å of both atoms' shortest: P–Cd 2.4 per nm² at 2.50–2.63 Å, P–Te 1.2 per nm² at 2.51 Å, Al–Cd 1.2 per nm² at 2.56 Å, Al–Te 2.4 per nm² at 2.69–2.71 Å", "structure": {"cell_A": [[4.431, 6.381, 0.0], [-8.861, 6.381, 0.0], [0.0, 0.0, 53.76]], "symbols": "Zn Te Cd Te Zn Te Cd Te Zn Te Cd Te Zn Te Cd Te Zn Te Cd Te Zn Te Cd Te Zn Te Cd Te Zn Te Cd Te Zn Te Cd Te Zn Te Cd Te Zn Te Cd Te Zn Te Cd Te Zn Te Cd Te Zn Te Cd Te Zn Te Cd Te Al P Al P Al P Al P Al P Al P Al P Al P Al P Al P Al P Al P Al P Al P Al P Al P Al P Al P Al P Al P Al P Al P Al P Al P Al P Al P Al P Al P Al P Al P Al P Al P Al P Al P Al P Al P Al P Al P Al P Al P", "substrate_atoms": 60, "positions_from_the_learned_potential_A": [[-2.22, 9.16, 7.71], [-4.43, 8.03, 6.92], [-4.43, 6.47, 9.26], [-2.22, 11.1, 9.43], [-2.22, 9.57, 11.59], [-4.43, 8.11, 11.59], [-4.43, 6.38, 13.8], [-2.22, 11.03, 13.8], [-2.22, 9.57, 16.02], [-4.43, 8.11, 16.02], [-4.43, 6.38, 18.24], [-2.22, 11.03, 18.24], [-2.22, 9.57, 20.45], [-4.43, 8.11, 20.45], [-4.35, 6.43, 22.73], [-6.61, 4.77, 22.58], [-2.11, 9.68, 24.74], [-4.42, 8.35, 24.8], [-4.56, 7.43, 27.43], [-6.04, 4.84, 26.86], [-6.65, 9.16, 7.71], [-0.0, 1.64, 6.92], [0.0, 0.09, 9.26], [2.21, 4.72, 9.43], [2.22, 3.19, 11.59], [0.0, 1.73, 11.59], [0.0, 0.0, 13.8], [2.22, 4.65, 13.8], [2.22, 3.19, 16.02], [0.0, 1.73, 16.02], [0.0, 0.0, 18.24], [2.22, 4.65, 18.24], [2.22, 3.19, 20.45], [0.0, 1.73, 20.45], [-0.03, 0.02, 22.69], [2.19, 4.66, 22.6], [2.04, 3.11, 24.73], [0.02, 1.48, 25.09], [-4.26, 11.98, 27.03], [1.85, 4.81, 26.77], [-2.22, 2.78, 7.71], [-0.0, 8.03, 6.92], [0.0, 6.47, 9.26], [-2.22, 4.72, 9.43], [-2.22, 3.19, 11.59], [-0.0, 8.11, 11.59], [0.0, 6.38, 13.8], [-2.22, 4.65, 13.8], [-2.22, 3.19, 16.02], [-0.0, 8.11, 16.02], [0.0, 6.38, 18.24], [-2.22, 4.65, 18.24], [-2.22, 3.19, 20.45], [-0.0, 8.11, 20.45], [-0.03, 6.32, 22.59], [-2.2, 4.59, 22.75], [-2.13, 2.98, 24.94], [-0.0, 8.12, 24.74], [-0.14, 6.77, 27.14], [-2.25, 4.87, 26.85], [0.88, 6.96, 46.23], [-1.54, 1.54, 46.84], [-0.56, 0.82, 44.82], [-0.55, 8.01, 44.73], [0.56, 7.19, 42.79], [-1.64, 1.61, 42.83], [-0.56, 0.82, 40.88], [-0.55, 8.01, 40.88], [0.55, 7.2, 38.95], [-1.66, 1.63, 38.95], [-0.56, 0.82, 37.02], [-0.55, 8.01, 37.02], [0.55, 7.2, 35.09], [-1.66, 1.63, 35.09], [-0.57, 0.82, 33.2], [-0.54, 8.01, 33.15], [0.48, 7.17, 31.18], [-1.73, 1.65, 31.26], [-0.18, 0.67, 29.88], [-0.68, 7.95, 29.28], [-3.55, 10.15, 46.23], [-5.97, 4.74, 46.84], [-4.99, 4.01, 44.82], [-4.98, 11.2, 44.73], [-3.87, 10.38, 42.79], [-6.07, 4.8, 42.83], [-4.99, 4.01, 40.88], [-4.98, 11.2, 40.88], [-3.88, 10.39, 38.95], [-6.09, 4.82, 38.95], [-4.99, 4.01, 37.02], [-4.98, 11.2, 37.02], [-3.88, 10.39, 35.09], [-6.09, 4.82, 35.09], [-4.95, 4.01, 33.16], [-5.01, 11.21, 33.19], [-3.77, 10.39, 31.37], [-6.02, 4.84, 31.22], [-5.12, 3.91, 29.22], [-4.82, 11.18, 29.47], [-1.33, 3.77, 46.23], [0.67, 4.74, 46.84], [1.66, 4.01, 44.82], [-2.77, 4.82, 44.73], [-1.65, 4.0, 42.79], [0.57, 4.8, 42.83], [1.66, 4.01, 40.88], [-2.77, 4.82, 40.88], [-1.66, 4.01, 38.95], [0.55, 4.82, 38.95], [1.66, 4.01, 37.02], [-2.77, 4.82, 37.02], [-1.66, 4.01, 35.09], [0.55, 4.82, 35.09], [1.63, 4.01, 33.13], [-2.73, 4.81, 33.12], [-1.63, 4.0, 31.16], [0.57, 4.8, 31.11], [1.88, 3.92, 29.32], [-2.91, 4.79, 29.29], [-5.76, 6.96, 46.23], [-3.76, 7.93, 46.84], [-2.77, 7.2, 44.82], [-7.2, 8.01, 44.73], [-6.08, 7.19, 42.79], [-3.86, 7.99, 42.83], [-2.77, 7.2, 40.88], [-7.2, 8.01, 40.88], [-6.09, 7.2, 38.95], [-3.88, 8.01, 38.95], [-2.77, 7.2, 37.02], [-7.2, 8.01, 37.02], [-6.09, 7.2, 35.09], [-3.88, 8.01, 35.09], [-2.75, 7.18, 33.2], [-7.22, 8.01, 33.15], [-6.1, 7.24, 31.21], [-3.9, 8.04, 31.37], [-2.94, 7.22, 29.41], [-7.06, 7.95, 29.16]], "relaxed_positions_A": [[-2.22, 9.16, 7.71], [-4.43, 8.03, 6.92], [-4.43, 6.47, 9.26], [-2.22, 11.1, 9.43], [-2.22, 9.57, 11.59], [-4.43, 8.11, 11.59], [-4.43, 6.38, 13.8], [-2.22, 11.03, 13.8], [-2.22, 9.57, 16.02], [-4.43, 8.11, 16.02], [-4.43, 6.38, 18.24], [-2.22, 11.03, 18.24], [-2.22, 9.57, 20.45], [-4.43, 8.11, 20.45], [-4.36, 6.43, 22.74], [-6.62, 4.77, 22.57], [-2.13, 9.68, 24.74], [-4.44, 8.35, 24.81], [-4.66, 7.48, 27.47], [-6.02, 4.85, 26.85], [-6.65, 9.16, 7.71], [-0.0, 1.64, 6.92], [0.0, 0.09, 9.26], [2.21, 4.72, 9.43], [2.22, 3.19, 11.59], [0.0, 1.73, 11.59], [0.0, 0.0, 13.8], [2.22, 4.65, 13.8], [2.22, 3.19, 16.02], [0.0, 1.73, 16.02], [0.0, 0.0, 18.24], [2.22, 4.65, 18.24], [2.22, 3.19, 20.45], [0.0, 1.73, 20.45], [-0.03, 0.03, 22.69], [2.18, 4.67, 22.59], [2.03, 3.11, 24.71], [0.01, 1.47, 25.09], [-4.25, 11.93, 26.99], [1.87, 4.81, 26.75], [-2.22, 2.78, 7.71], [-0.0, 8.03, 6.92], [0.0, 6.47, 9.26], [-2.22, 4.72, 9.43], [-2.22, 3.19, 11.59], [0.0, 8.11, 11.59], [0.0, 6.38, 13.8], [-2.22, 4.65, 13.8], [-2.22, 3.19, 16.02], [0.0, 8.11, 16.02], [0.0, 6.38, 18.24], [-2.22, 4.65, 18.24], [-2.22, 3.19, 20.45], [0.0, 8.11, 20.45], [-0.05, 6.31, 22.59], [-2.22, 4.58, 22.76], [-2.15, 2.96, 24.93], [-0.02, 8.11, 24.74], [-0.13, 6.78, 27.15], [-2.18, 4.82, 26.91], [0.89, 6.96, 46.26], [-1.54, 1.55, 46.86], [-0.55, 0.82, 44.84], [-0.55, 8.01, 44.75], [0.57, 7.19, 42.82], [-1.64, 1.61, 42.85], [-0.55, 0.82, 40.91], [-0.55, 8.01, 40.91], [0.56, 7.2, 38.98], [-1.66, 1.63, 38.98], [-0.55, 0.82, 37.04], [-0.55, 8.01, 37.04], [0.56, 7.2, 35.11], [-1.66, 1.63, 35.11], [-0.57, 0.82, 33.2], [-0.53, 8.01, 33.17], [0.49, 7.18, 31.18], [-1.72, 1.65, 31.27], [-0.18, 0.68, 29.86], [-0.67, 7.96, 29.28], [-3.54, 10.15, 46.26], [-5.97, 4.74, 46.86], [-4.98, 4.01, 44.84], [-4.98, 11.2, 44.75], [-3.86, 10.38, 42.82], [-6.07, 4.81, 42.85], [-4.98, 4.01, 40.91], [-4.98, 11.2, 40.91], [-3.87, 10.39, 38.98], [-6.09, 4.82, 38.98], [-4.98, 4.01, 37.04], [-4.98, 11.2, 37.04], [-3.87, 10.39, 35.11], [-6.09, 4.82, 35.11], [-4.95, 4.01, 33.17], [-5.0, 11.21, 33.21], [-3.78, 10.4, 31.37], [-6.02, 4.84, 31.23], [-5.12, 3.92, 29.21], [-4.82, 11.2, 29.46], [-1.33, 3.77, 46.26], [0.68, 4.74, 46.86], [1.66, 4.01, 44.84], [-2.76, 4.82, 44.75], [-1.65, 4.0, 42.82], [0.58, 4.81, 42.85], [1.66, 4.01, 40.91], [-2.76, 4.82, 40.91], [-1.66, 4.01, 38.98], [0.56, 4.82, 38.98], [1.66, 4.01, 37.04], [-2.76, 4.82, 37.04], [-1.66, 4.01, 35.11], [0.56, 4.82, 35.11], [1.63, 4.01, 33.14], [-2.72, 4.81, 33.14], [-1.64, 4.01, 31.16], [0.57, 4.81, 31.12], [1.88, 3.94, 29.32], [-2.92, 4.82, 29.31], [-5.76, 6.96, 46.26], [-3.75, 7.93, 46.86], [-2.77, 7.2, 44.84], [-7.19, 8.01, 44.75], [-6.08, 7.19, 42.82], [-3.85, 8.0, 42.85], [-2.77, 7.2, 40.91], [-7.19, 8.01, 40.91], [-6.09, 7.2, 38.98], [-3.87, 8.01, 38.98], [-2.77, 7.2, 37.04], [-7.19, 8.01, 37.04], [-6.09, 7.2, 35.11], [-3.87, 8.01, 35.11], [-2.75, 7.19, 33.21], [-7.21, 8.01, 33.16], [-6.09, 7.24, 31.21], [-3.88, 8.04, 31.37], [-2.94, 7.25, 29.36], [-7.05, 7.98, 29.16]], "largest_force_eV_per_A": 0.044}, "run_times": ["structure search with the learned potential PET-MAD and D3 (140 atoms): 317 s on 16 vCPUs (AMD EPYC).", "r²SCAN+rVV10 potentials and edges of a bulk crystal in our DFT code, 2 runs (2 to 4 atoms): 5 to 12 s each on 16 vCPUs (AMD EPYC).", "HSE06 band edges of a bulk crystal in our DFT code, 2 runs (2 to 4 atoms): 4 to 8 s each on 16 vCPUs (AMD EPYC).", "r²SCAN+rVV10 relaxation of a slab in our DFT code, 5 runs (60 to 140 atoms): 32 to 164 s each on 16 vCPUs (AMD EPYC).", "r²SCAN+rVV10 single point of a slab in our DFT code, 5 runs (60 to 140 atoms): 32 to 149 s each on 16 vCPUs (AMD EPYC, Intel Xeon)."]}